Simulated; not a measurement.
{"material": "Cmcm Ta₃N₅(110) on Cm ScAl₃N₄(010) [wurtzite (11-20)]", "family": "junctions of semiconductors and insulators", "design": {"substrate": "ScAl3N4", "film": "Ta3N5", "fit": 1}, "method": "One abrupt interface between two stoichiometric slabs in vacuum, at 0 K, with the film strained to the substrate. Indices are on the axes of each space group's standard setting. Each crystal was relaxed beforehand in r²SCAN+rVV10 in VASP. The learned potential PET-MAD ranked its faces and endings, and with D3 chose the arrangement, and but for magnetic metals and some other magnets set the film's thinning and inner displacements and each slab's far face, which DFT holds as they are. r²SCAN+rVV10 in our DFT code (PAW, 480 eV, dipole correction) relaxed up to 6 Å on each side of the interface, and the same atoms of each slab alone, for up to three pairs of endings. The values are those of the pair with the highest work of separation less the cost of its two cuts, which is the potential's less what the bare slabs gain in DFT. Band edges are those of the unstrained bulk crystals in HSE06, plus any spin–orbit shift from r²SCAN in VASP, lined up by the atoms' potentials in each slab's middle, and followed to the interface along any field there.", "check_against_measurements": {"summary": "The valence offsets were compared with published measurements on 103 pairs, whatever face was measured, and the conduction offsets on 40, many of them derived from measured gaps. They were 0.91 and 0.93 eV off (root mean square). Half of the valence offsets were within 0.38 eV, but 19 missed by over 1 eV, and the worst by 3.9 eV. Sorted afterwards, those with a face that is said to be made neutral by a partly filled plane, or with a warning of a field, did no better than predicting no change, and those with a gap of over 6 eV were about 1.2 eV off. The work and the dipole are unchecked. About a fifth of the library was added after this comparison: most of its magnets, ordered alloys and semimetals, every crystal of over 24 atoms, and those with Pr, Nd or a noble gas.", "properties": {"valence offset": {"bar": "missed, with a mean error in a change of 0.92 eV, against a bar of 0.35 and 1.76 for predicting no change", "least_change_taken_as_resolved": "0.95 eV"}, "conduction offset": {"bar": "missed, with a mean error in a change of 0.70 eV, against a bar of 0.35 and 1.42 for predicting no change", "least_change_taken_as_resolved": "0.95 eV"}}}, "known_limit": "Our DFT code often warns that a k-mesh, which is shifted off Γ, lacks the crystal's symmetry. For 107 bulk crystals with that warning, the HSE06 gaps were within 0.1 eV of VASP's. Its effect on the slabs is untested.", "warnings": ["ScAl₃N₄ is a small ordered cell, which stands for a crystal whose mixed atoms are usually disordered. Its gap and band edges may differ from a random one's by a few tenths of an eV.", "Nothing tests how far the two crystals would react in time, or whether this interface could be grown. Other faces, endings or oxygen contents can give very different values."], "substrate": {"formula": "ScAl3N4", "space_group": "Cm", "lattice_lengths_A": [11.554, 3.202, 5.592], "face": "(010)", "cells_in_the_ending": 1, "outer_planes_before_relaxing": "ScAl₃N₄, ScAl₃N₄ at 1.6 Å", "on_the_relaxed_bare_face": "each element's outermost atom lies at a depth of 0.0 Å for Sc, 0.1 Å for N and 0.4 Å for Al", "hse06_gap_eV": 5.04, "r2scan_rvv10_gap_without_spin_orbit_coupling_eV": 4.23, "spin_orbit_coupling_included": false, "bare_ionisation_energy_eV": 6.02, "bare_electron_affinity_eV": 0.98}, "film": {"formula": "Ta3N5", "space_group": "Cmcm", "lattice_lengths_A": [3.874, 10.24, 10.272], "face": "(110)", "cells_in_the_ending": 1, "outer_planes_before_relaxing": "N₃, Ta₃ at 0.6 Å, N₂ at 0.9 Å, N₂ at 1.3 Å", "on_the_relaxed_bare_face": "each element's outermost atom lies at a depth of 0.0 Å for N and 0.5 Å for Ta", "note": "The lattice lengths are the unstrained crystal's, and the bare levels the strained film's.", "hse06_gap_eV": 2.24, "r2scan_rvv10_gap_without_spin_orbit_coupling_eV": 1.58, "spin_orbit_coupling_included": true, "bare_ionisation_energy_eV": 6.32, "bare_electron_affinity_eV": 4.09}, "fit": "1 cell of Ta₃N₅(110) on 1 of ScAl₃N₄(010), with [1-10] along [001], in 56.5 Å² and 208 atoms; the film is strained by +2.1% and −1.6% in the plane and −0.4% along its normal", "values": {"valence_offset_eV": 1.07, "conduction_offset_eV": -1.74, "work_of_separation_J_per_m2": 1.95, "shortest_distance_across_A": 1.86, "interface_dipole_eV": 1.37, "alignment": "straddling (type I), with the lower conduction edge in Ta₃N₅ and the higher valence edge in Ta₃N₅"}, "standard_errors": {}, "definitions": {"valence_offset_eV": "The film's valence edge less the substrate's.", "conduction_offset_eV": "The film's conduction edge less the substrate's.", "work_of_separation_J_per_m2": "The energy to part the interface into two relaxed slabs, with the film still strained.", "shortest_distance_across_A": "The shortest distance between an atom of the substrate and one of the film.", "interface_dipole_eV": "How far joining raises the film's levels against the substrate's, from where a common vacuum level puts them."}, "search": ["the learned potential PET-MAD, with D3's dispersion, relaxed 32 placings, and has a work of separation of 2.00 J/m² for this one", "ScAl₃N₄ ends, before relaxing and in one cell of its face, in ScAl₃N₄, ScAl₃N₄ at 1.6 Å", "Ta₃N₅ ends, before relaxing and in one cell of its face, in N₃, Ta₃ at 0.6 Å, N₂ at 0.9 Å, N₂ at 1.3 Å", "ScAl₃N₄'s indices are on its ordered cell's axes, and its (010) is the (11-20) face of its parent wurtzite"], "other_endings": [], "bonding": "shortest distance across 1.86 Å (N–Al, the film's atom first); contacts within 1.17 times their covalent radii and 0.7 Å of both atoms' shortest: N–Al 5.3 per nm² at 1.86–1.94 Å, Ta–N 7.1 per nm² at 2.12–2.44 Å, N–Sc 3.5 per nm² at 2.20–2.52 Å, Ta–Sc 1.8 per nm² at 2.85 Å", "structure": {"cell_A": [[5.592, 0.0, 0.0], [0.0, 10.111, 0.0], [0.0, 0.0, 56.0]], "symbols": "Sc Al Al Al N N N N Sc Al Al Al N N N N Sc Al Al Al N N N N Sc Al Al Al N N N N Sc Al Al Al N N N N Sc Al Al Al N N N N Sc Al Al Al N N N N Sc Al Al Al N N N N Sc Al Al Al N N N N Sc Al Al Al N N N N Sc Al Al Al N N N N Sc Al Al Al N N N N N N N Ta Ta Ta N N N N Ta Ta Ta N N N N N N Ta Ta Ta N N N N Ta Ta Ta N N N N N N Ta Ta Ta N N N N Ta Ta Ta N N N N N N Ta Ta Ta N N N N Ta Ta Ta N N N N N N Ta Ta Ta N N N N Ta Ta Ta N N N N N N Ta Ta Ta N N N N Ta Ta Ta N N N N N N Ta Ta Ta N N N N Ta Ta Ta N N N", "substrate_atoms": 96, "positions_from_the_learned_potential_A": [[2.72, 4.99, 6.58], [4.48, 2.71, 7.16], [3.01, 0.13, 7.03], [4.41, 7.66, 7.07], [4.64, 4.47, 6.87], [2.86, 1.93, 6.95], [4.55, 9.41, 6.66], [2.78, 6.93, 6.94], [0.03, 10.06, 8.26], [1.87, 7.6, 8.4], [5.57, 5.1, 8.36], [1.83, 2.55, 8.4], [2.0, 9.51, 8.4], [0.0, 7.06, 8.41], [1.73, 4.41, 8.28], [0.01, 2.03, 8.45], [2.77, 5.04, 9.93], [4.69, 2.62, 10.04], [2.84, 0.04, 10.0], [4.64, 7.6, 10.03], [4.78, 4.52, 10.0], [2.82, 2.01, 10.01], [4.58, 9.48, 9.93], [2.78, 7.12, 10.02], [0.0, 10.11, 11.59], [1.91, 7.68, 11.59], [0.04, 5.11, 11.59], [1.86, 2.54, 11.59], [2.0, 9.58, 11.59], [0.04, 7.07, 11.59], [1.76, 4.41, 11.59], [0.0, 2.08, 11.59], [2.8, 5.05, 13.19], [4.7, 2.63, 13.19], [2.83, 0.05, 13.19], [4.66, 7.6, 13.19], [4.79, 4.53, 13.19], [2.84, 2.01, 13.19], [4.55, 9.47, 13.19], [2.8, 7.13, 13.19], [0.0, 10.11, 14.79], [1.91, 7.68, 14.79], [0.04, 5.11, 14.79], [1.86, 2.54, 14.79], [2.0, 9.58, 14.79], [0.04, 7.07, 14.79], [1.76, 4.41, 14.79], [0.0, 2.08, 14.79], [2.8, 5.05, 16.39], [4.7, 2.63, 16.39], [2.83, 0.05, 16.39], [4.66, 7.6, 16.39], [4.79, 4.53, 16.39], [2.84, 2.01, 16.39], [4.55, 9.47, 16.39], [2.8, 7.13, 16.39], [0.0, 10.11, 17.99], [1.91, 7.68, 17.99], [0.04, 5.11, 17.99], [1.86, 2.54, 17.99], [2.0, 9.58, 17.99], [0.04, 7.07, 17.99], [1.76, 4.41, 17.99], [0.0, 2.08, 17.99], [2.78, 5.02, 19.65], [4.69, 2.61, 19.56], [2.84, 0.05, 19.58], [4.64, 7.61, 19.56], [4.78, 4.52, 19.57], [2.81, 2.02, 19.59], [4.57, 9.48, 19.62], [2.8, 7.1, 19.56], [5.59, 10.02, 21.27], [1.9, 7.64, 21.13], [0.01, 5.12, 21.15], [1.8, 2.55, 21.15], [2.01, 9.55, 21.17], [0.01, 7.1, 21.16], [1.73, 4.42, 21.31], [5.56, 1.99, 21.12], [2.74, 4.96, 23.03], [4.61, 2.58, 22.64], [2.84, 0.05, 22.75], [4.59, 7.54, 22.78], [4.68, 4.44, 22.62], [2.75, 2.01, 22.73], [4.57, 9.45, 23.02], [2.76, 7.02, 22.7], [0.15, 0.11, 24.57], [1.68, 7.6, 24.1], [5.51, 4.89, 24.22], [1.73, 2.5, 24.28], [1.96, 9.46, 24.22], [5.56, 6.77, 24.19], [1.62, 4.33, 24.81], [5.47, 2.16, 24.23], [5.5, 2.77, 49.42], [5.49, 6.33, 49.41], [4.78, 9.6, 49.12], [4.64, 4.55, 48.87], [4.13, 7.7, 48.68], [4.13, 1.4, 48.68], [3.05, 3.26, 48.58], [3.05, 5.83, 48.59], [2.16, 0.82, 48.23], [2.16, 8.27, 48.22], [1.38, 6.46, 47.96], [1.38, 2.64, 47.96], [0.79, 9.6, 47.68], [0.26, 4.55, 47.4], [5.17, 1.28, 47.13], [5.17, 7.81, 47.13], [1.55, 2.76, 45.85], [1.55, 6.33, 45.85], [0.9, 9.6, 45.6], [0.5, 4.55, 45.38], [5.46, 7.68, 45.14], [5.46, 1.41, 45.14], [4.62, 3.23, 44.8], [4.62, 5.86, 44.8], [3.69, 0.82, 44.55], [3.69, 8.28, 44.54], [2.86, 6.46, 44.24], [2.86, 2.64, 44.24], [2.23, 9.6, 44.01], [1.82, 4.55, 43.85], [1.14, 1.27, 43.59], [1.14, 7.82, 43.6], [2.98, 2.76, 42.22], [2.98, 6.33, 42.22], [2.3, 9.6, 41.97], [1.89, 4.55, 41.8], [1.26, 7.69, 41.57], [1.26, 1.4, 41.57], [0.42, 3.22, 41.27], [0.42, 5.87, 41.27], [5.09, 0.82, 40.94], [5.1, 8.28, 40.93], [4.26, 6.46, 40.63], [4.26, 2.64, 40.63], [3.63, 9.6, 40.4], [3.22, 4.55, 40.24], [2.54, 1.27, 39.98], [2.54, 7.82, 39.99], [4.38, 2.76, 38.61], [4.38, 6.33, 38.61], [3.7, 9.6, 38.36], [3.29, 4.55, 38.19], [2.66, 7.69, 37.96], [2.66, 1.4, 37.96], [1.82, 3.22, 37.66], [1.82, 5.87, 37.66], [0.9, 0.82, 37.33], [0.9, 8.28, 37.32], [0.07, 6.46, 37.02], [0.07, 2.64, 37.02], [5.03, 9.6, 36.79], [4.62, 4.55, 36.63], [3.94, 1.27, 36.37], [3.94, 7.82, 36.38], [0.18, 2.76, 35.0], [0.19, 6.33, 35.0], [5.1, 9.6, 34.75], [4.69, 4.55, 34.58], [4.06, 7.69, 34.35], [4.06, 1.4, 34.35], [3.22, 3.22, 34.05], [3.22, 5.87, 34.05], [2.3, 0.82, 33.72], [2.3, 8.28, 33.71], [1.47, 6.46, 33.41], [1.47, 2.64, 33.41], [0.84, 9.6, 33.18], [0.43, 4.55, 33.02], [5.34, 1.27, 32.76], [5.34, 7.82, 32.77], [1.58, 2.76, 31.39], [1.59, 6.33, 31.39], [0.91, 9.6, 31.14], [0.5, 4.55, 30.97], [5.46, 7.69, 30.74], [5.46, 1.4, 30.74], [4.62, 3.22, 30.45], [4.61, 5.87, 30.49], [3.73, 0.82, 30.09], [3.72, 8.27, 30.08], [2.86, 6.36, 29.77], [2.86, 2.74, 29.77], [2.28, 9.6, 29.65], [1.82, 4.54, 29.42], [1.22, 1.29, 29.22], [1.19, 7.81, 29.19], [3.04, 2.92, 27.71], [3.11, 6.12, 27.77], [2.34, 9.6, 27.56], [1.92, 4.54, 26.95], [1.19, 7.69, 27.21], [1.26, 1.46, 27.26], [0.41, 3.19, 27.11], [0.46, 5.91, 27.08], [5.12, 0.76, 26.55], [5.11, 8.38, 26.43], [4.31, 6.46, 26.23], [4.36, 2.65, 26.17], [3.31, 9.56, 25.95], [4.13, 4.59, 25.54], [2.59, 1.45, 25.62], [2.63, 7.59, 25.7]], "relaxed_positions_A": [[2.72, 4.99, 6.58], [4.48, 2.71, 7.16], [3.01, 0.13, 7.03], [4.41, 7.66, 7.07], [4.64, 4.47, 6.87], [2.86, 1.93, 6.95], [4.55, 9.41, 6.66], [2.78, 6.93, 6.94], [0.03, 10.06, 8.26], [1.87, 7.6, 8.4], [5.57, 5.1, 8.36], [1.83, 2.55, 8.4], [2.0, 9.51, 8.4], [0.0, 7.06, 8.41], [1.73, 4.41, 8.28], [0.01, 2.03, 8.45], [2.77, 5.04, 9.93], [4.69, 2.62, 10.04], [2.84, 0.04, 10.0], [4.64, 7.6, 10.03], [4.78, 4.52, 10.0], [2.82, 2.01, 10.01], [4.58, 9.48, 9.93], [2.78, 7.12, 10.02], [0.0, 10.11, 11.59], [1.91, 7.68, 11.59], [0.04, 5.11, 11.59], [1.86, 2.54, 11.59], [2.0, 9.58, 11.59], [0.04, 7.07, 11.59], [1.76, 4.41, 11.59], [0.0, 2.08, 11.59], [2.8, 5.05, 13.19], [4.7, 2.63, 13.19], [2.83, 0.05, 13.19], [4.66, 7.6, 13.19], [4.79, 4.53, 13.19], [2.84, 2.01, 13.19], [4.55, 9.47, 13.19], [2.8, 7.13, 13.19], [0.0, 10.11, 14.79], [1.91, 7.68, 14.79], [0.04, 5.11, 14.79], [1.86, 2.54, 14.79], [2.0, 9.58, 14.79], [0.04, 7.07, 14.79], [1.76, 4.41, 14.79], [0.0, 2.08, 14.79], [2.8, 5.05, 16.39], [4.7, 2.63, 16.39], [2.83, 0.05, 16.39], [4.66, 7.6, 16.39], [4.79, 4.53, 16.39], [2.84, 2.01, 16.39], [4.55, 9.47, 16.39], [2.8, 7.13, 16.39], [0.0, 10.11, 17.99], [1.91, 7.68, 17.99], [0.04, 5.11, 17.99], [1.86, 2.54, 17.99], [2.0, 9.58, 17.99], [0.04, 7.07, 17.99], [1.76, 4.41, 17.99], [0.0, 2.08, 17.99], [2.78, 5.01, 19.66], [4.69, 2.6, 19.57], [2.83, 0.06, 19.59], [4.64, 7.6, 19.57], [4.78, 4.52, 19.57], [2.81, 2.03, 19.59], [4.57, 9.48, 19.63], [2.8, 7.09, 19.56], [5.59, 10.01, 21.3], [1.9, 7.63, 21.13], [0.0, 5.13, 21.17], [1.79, 2.55, 21.16], [2.01, 9.54, 21.17], [0.01, 7.1, 21.16], [1.73, 4.42, 21.32], [5.56, 1.97, 21.13], [2.73, 4.96, 23.06], [4.59, 2.56, 22.65], [2.84, 0.05, 22.75], [4.59, 7.54, 22.8], [4.67, 4.43, 22.63], [2.73, 2.01, 22.73], [4.57, 9.45, 23.06], [2.77, 7.01, 22.69], [0.16, 0.03, 24.65], [1.69, 7.59, 24.1], [5.47, 4.91, 24.24], [1.69, 2.47, 24.28], [1.95, 9.46, 24.2], [5.58, 6.77, 24.18], [1.57, 4.3, 24.79], [5.42, 2.11, 24.26], [5.53, 2.78, 49.44], [5.52, 6.34, 49.44], [4.81, 9.62, 49.15], [4.67, 4.56, 48.9], [4.16, 7.72, 48.7], [4.16, 1.41, 48.7], [3.08, 3.27, 48.6], [3.08, 5.85, 48.61], [2.19, 0.84, 48.25], [2.19, 8.29, 48.24], [1.41, 6.47, 47.98], [1.41, 2.65, 47.98], [0.82, 9.62, 47.7], [0.29, 4.56, 47.42], [5.2, 1.29, 47.15], [5.2, 7.82, 47.15], [1.58, 2.78, 45.87], [1.58, 6.34, 45.87], [0.94, 9.62, 45.62], [0.53, 4.56, 45.4], [5.49, 7.69, 45.16], [5.49, 1.43, 45.16], [4.65, 3.24, 44.82], [4.65, 5.87, 44.82], [3.72, 0.83, 44.57], [3.73, 8.29, 44.57], [2.89, 6.47, 44.26], [2.89, 2.65, 44.27], [2.26, 9.62, 44.03], [1.85, 4.56, 43.87], [1.17, 1.28, 43.62], [1.17, 7.83, 43.62], [3.01, 2.78, 42.24], [3.01, 6.34, 42.24], [2.33, 9.62, 41.99], [1.92, 4.56, 41.82], [1.29, 7.71, 41.59], [1.29, 1.41, 41.59], [0.45, 3.23, 41.29], [0.45, 5.88, 41.29], [5.12, 0.83, 40.96], [5.13, 8.29, 40.96], [4.29, 6.47, 40.65], [4.29, 2.65, 40.66], [3.66, 9.62, 40.42], [3.25, 4.56, 40.26], [2.57, 1.28, 40.01], [2.57, 7.83, 40.01], [4.41, 2.78, 38.63], [4.41, 6.34, 38.63], [3.73, 9.62, 38.38], [3.32, 4.56, 38.21], [2.69, 7.71, 37.98], [2.69, 1.41, 37.98], [1.85, 3.23, 37.68], [1.85, 5.88, 37.68], [0.93, 0.83, 37.35], [0.93, 8.29, 37.35], [0.1, 6.47, 37.04], [0.1, 2.65, 37.05], [5.06, 9.62, 36.81], [4.65, 4.56, 36.65], [3.97, 1.28, 36.4], [3.97, 7.83, 36.4], [0.21, 2.78, 35.02], [0.22, 6.34, 35.02], [5.13, 9.62, 34.77], [4.72, 4.56, 34.6], [4.09, 7.71, 34.37], [4.09, 1.41, 34.37], [3.25, 3.23, 34.07], [3.25, 5.88, 34.07], [2.33, 0.83, 33.74], [2.33, 8.29, 33.74], [1.5, 6.47, 33.43], [1.5, 2.65, 33.44], [0.87, 9.62, 33.2], [0.46, 4.56, 33.04], [5.37, 1.28, 32.79], [5.37, 7.83, 32.79], [1.61, 2.78, 31.41], [1.62, 6.34, 31.41], [0.94, 9.62, 31.16], [0.53, 4.56, 30.99], [5.49, 7.71, 30.76], [5.49, 1.41, 30.76], [4.66, 3.23, 30.44], [4.66, 5.89, 30.47], [3.76, 0.84, 30.09], [3.75, 8.28, 30.1], [2.88, 6.37, 29.8], [2.88, 2.76, 29.8], [2.32, 9.61, 29.68], [1.9, 4.55, 29.5], [1.25, 1.31, 29.23], [1.22, 7.82, 29.2], [3.01, 2.93, 27.69], [3.08, 6.16, 27.76], [2.32, 9.62, 27.57], [1.97, 4.55, 26.86], [1.24, 7.66, 27.23], [1.29, 1.51, 27.29], [0.41, 3.24, 27.07], [0.47, 5.9, 27.06], [5.11, 0.78, 26.61], [5.19, 8.41, 26.39], [4.34, 6.5, 26.26], [4.41, 2.6, 26.16], [3.29, 9.58, 25.96], [4.05, 4.64, 25.53], [2.55, 1.42, 25.6], [2.65, 7.62, 25.69]], "largest_force_eV_per_A": 0.01}, "run_times": ["structure search with the learned potential PET-MAD and D3 (208 atoms): 666 s on 16 vCPUs (AMD EPYC).", "r²SCAN+rVV10 potentials and edges of a bulk crystal in our DFT code, 2 runs (8 to 16 atoms): 4 to 6 s each on 16 vCPUs (AMD EPYC).", "HSE06 band edges of a bulk crystal in our DFT code, 2 runs (8 to 16 atoms): 8 to 13 s each on 16 vCPUs (AMD EPYC).", "r²SCAN+rVV10 relaxation of a slab in our DFT code, 3 runs (96 to 208 atoms): 99 to 1,304 s each on 16 vCPUs (AMD EPYC, Intel Xeon).", "r²SCAN+rVV10 single point of a slab in our DFT code, 3 runs (96 to 208 atoms): 24 to 131 s each on 16 vCPUs (AMD EPYC)."]}